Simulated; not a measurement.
{"formula": "Ca5Ge2N6", "space_group": "C2/m", "property": "band gap", "method": {"name": "HSE06, without phonons or spin–orbit coupling, but for the values that name the coupling", "program": "dft", "known_error": "In our tests on 150 semiconductors to which it gave 1 to 4 eV, HSE06 missed the measured gap by 0.3 eV on average, and was up to about 1 eV too narrow in ionic ones."}, "notes": ["HSE06's band edges were sought on its k-mesh, at points where the ground state's bands lie at or near their edges, and where its own levels pointed to a narrower gap. So a place that symmetry doesn't fix is usually taken from those bands, and is only rough.", "Coordinates of k are in the reciprocal axes of the conventional cell."], "caution": "The crystal's structure or ground state is in some doubt; see the notes after the results.", "structure": {"cell": {"a": 6.337, "b": 10.25, "c": 12.065, "beta": 97.84}, "sites": [["Ca", "4g", 0, 0.1917, 0], ["Ca", "4h", 0, 0.2504, 0.5], ["Ca", "4i", 0.0896, 0, 0.7086], ["Ca", "8j", 0.0562, 0.3251, 0.7608], ["Ge", "4i", 0.3108, 0, 0.4323], ["Ge", "4i", 0.3424, 0, 0.9243], ["N", "4i", 0.3488, 0, 0.0826], ["N", "4i", 0.3923, 0, 0.5936], ["N", "8j", 0.1854, 0.1507, 0.3714], ["N", "8j", 0.2362, 0.1537, 0.86]], "relaxed_in": "r²SCAN", "starting_structure": "a guess, made by putting other elements into another crystal's structure, and relaxing or resizing it with learned potentials"}, "values": {"band_gap_eV": 3.42, "gap_type": "indirect", "valence_top_at": "near k = (0.28, 1, −0.29)", "conduction_bottom_at": "Γ", "least_direct_gap_eV": 3.56, "least_direct_gap_at": "Γ", "band_gap_with_spin_orbit_eV": 3.42}, "ground_state": {"method": "r²SCAN", "program": "dft", "energy_above_hull_meV_per_atom": 0, "band_gap_eV": 2.73, "magnetic_order": "none"}, "notes_on_the_results": {"notes": ["Spin–orbit coupling doesn't change the gap in r²SCAN on this structure, and so is taken not to change HSE06's.", "The remaining notes are on the crystal's structure and ground state.", "Learned potentials relaxed some other structures of this formula and put them higher, and DFT didn't calculate them, so one may still be lower."]}, "run_times": {"this_property": ["HSE06 single point with band energies (26 atoms, 30 k-points, bands at 8 k-points): 41 s on 16 vCPUs (AMD EPYC).", "r²SCAN+SOC single point with band energies (26 atoms, 32 k-points, with a search for the band edges over many further k-points): 30 s on 16 vCPUs (AMD EPYC).", "Together these used 19 vCPU-minutes.", "Of these, the runs added for a study of the band edges with spin–orbit coupling (methods run: r²SCAN+SOC) used 8.0 vCPU-minutes.", "A calculation may also rest on runs that weren't added for it."]}}